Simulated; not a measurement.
{"formula": "FrEuBr3", "space_group": "Cmcm", "property": "relaxed structure and formation energy", "method": {"name": "r²SCAN+rVV10", "program": "dft", "known_error": "On compounds with a large volume per atom in our tests, it missed measured formation enthalpies by 0.06 eV per atom and volumes by 1.7% on average."}, "notes": ["DFT took every step of the relaxation. No distortion of lower symmetry was looked for, except any that an order of spins or orbitals brings, so the crystal may be unstable against one.", "The values with spin–orbit coupling rest on a further run, with no atom moved and the spins started along c. All the others leave it out.", "The hull is built from a list of measured and predicted phases of these elements, in the same method. Most of those were relaxed by a learned potential and then loosely by DFT, which in a few left the potential's cell as it was.", "A label such as Br1 counts that element's sites, in the structure's order.", "Nearly all the compounds of Fr from which the hull is built are copies of like elements' compounds, so a missing competing phase is likelier than usual.", "r²SCAN can make the volume of a compound of divalent Eu 5% too small.", "Francium has no stable isotope, so this crystal is radioactive.", "With spin–orbit coupling a gap in r²SCAN+rVV10 is usually too narrow, so it needn't be nearer the real one than the gap without.", "r²SCAN+rVV10 can choose the wrong magnetic order, or give one to a crystal that really has none."], "caution": "Some of these results are doubtful; see the notes after them.", "structure": {"cell": {"a": 4.467, "b": 14.647, "c": 11.661}, "sites": [["Fr", "4c", 0, 0.252, 0.25], ["Eu", "4a", 0, 0, 0], ["Br", "4c", 0, 0.9545, 0.25], ["Br", "8f", 0, 0.3643, 0.5391]], "relaxed_in": "r²SCAN+rVV10", "before_relaxation": {"source": "a guess, made by putting other elements into another crystal's structure, with its cell estimated from like compounds, by learned potentials and a fit to DFT's volumes", "space_group": "Cmcm", "cell": {"a": 4.582, "b": 15.331, "c": 11.568}, "sites": [["Fr", "4c", 0, 0.2531, 0.25], ["Eu", "4a", 0, 0, 0], ["Br", "4c", 0, 0.9369, 0.25], ["Br", "8f", 0, 0.3715, 0.5522]]}}, "values": {"formation_energy_eV_per_atom": -2.202, "energy_above_hull_meV_per_atom": 12, "band_gap_eV": 1.09, "gap_is_direct": true, "least_direct_gap_eV": 1.09, "density_g_per_cm3": 5.35, "volume_Å3_per_atom": 38.15, "magnetic_order": "ferromagnetic", "kind_of_order_is_decided_in_this_method": false, "net_moment_μB_per_formula_unit": 7.0, "formation_energy_with_spin_orbit_eV_per_atom": -2.196, "band_gap_with_spin_orbit_eV": 0.79, "dimensions_of_bonding": 3, "is_polar": false, "nearest_neighbours_Å": {"Eu–Br": 2.99, "Fr–Br": 3.71}, "neighbours": {"Fr": "9 Br (8 at 3.71 to 3.75 and 1 at 4.36 Å)", "Eu": "6 Br (2 at 2.99 and 4 at 3.02 Å) [EuBr₆ octahedron, angles 85 to 95°]", "Br1": "2 Eu at 2.99 Å (154° apart) and 3 Fr (2 at 3.71 and 1 at 4.36 Å)", "Br2": "2 Eu at 3.02 Å (95° apart) and 3 Fr (2 at 3.73 and 1 at 3.75 Å)"}, "lowest_mixture_of_other_formulas": [{"formula": "FrEu2Br5", "space_group": "P2_1/c", "share_of_atoms": 0.8, "formation_energy_eV_per_atom": -2.269, "structure_is_by_analogy": true}, {"formula": "FrBr", "space_group": "Pm-3m", "share_of_atoms": 0.2, "formation_energy_eV_per_atom": -1.992, "structure_is_by_analogy": true}], "energy_above_that_mixture_meV_per_atom": 12}, "notes_on_the_results": {"notes": ["The lowest orders that were compared lie within 1 meV per magnetic atom of each other, so in this method the crystal would order only below about 10 K, if at all, unless other pairs of spins couple more strongly.", "Through its 6 Br, Eu shares edges with 2 Eu, and corners with 2 Eu (Eu–Br–Eu 154°). That count leaves out Fr.", "The formation energy is relative to bcc Fr (a calculated form, as the solid has never been made), distorted bcc Eu (antiferromagnetic in r²SCAN+rVV10) and solid Br₂.", "Another structure of this formula, one built by analogy with a form of CsEuBr₃, in space group Pnma, lies 2 meV per atom below the crystal, which counts as a tie, and its volume is about 4% larger.", "The magnetic order is undecided, since the lowest states are too close to rank with confidence.", "The gap depends on the order: in r²SCAN+rVV10 and on the same k-points, another state, with opposed spins and no net moment, has a gap that is 0.08 eV wider.", "The band gap is direct, at the zone-boundary point k = (0, 1, 0). Both edges of the gap belong to the majority spin. The valence bands are as high at Γ, to within 0.01 eV. r²SCAN puts europium's filled 4f states too high, so the real gap may be much wider than r²SCAN's. Here k is in the reciprocal axes of the conventional cell."]}, "run_times": {"relaxation_and_ground_state": ["r²SCAN+rVV10 single point, 10 runs (spin-polarised): from 44 s (10 atoms, 24 k-points, light settings) to 1.9 min (20 atoms, 15 k-points, light settings) on 4 vCPUs (Intel Xeon), summing to 13 min.", "r²SCAN+rVV10 single point, 5 runs (spin-polarised, light settings): from 22 s (20 atoms, 12 k-points) to 2.7 min (40 atoms, 24 k-points) on 16 vCPUs (Intel Xeon), summing to 5.5 min.", "r²SCAN+rVV10 relaxation, 5 runs (spin-polarised): from 67 s (10 atoms, 120 k-points, 2 steps) to 2.7 min (20 atoms, 80 k-points, 2 steps) on 16 vCPUs (Intel Xeon), summing to 10 min.", "r²SCAN+rVV10 single point with band energies, 3 runs (10 atoms, 160 k-points, spin-polarised): from 44 s (bands at 19 k-points) to 72 s (bands at 62 k-points) on 16 vCPUs (Intel Xeon), summing to 2.7 min.", "r²SCAN+rVV10 single point with band energies (10 atoms, 24 k-points, bands at 8 k-points, spin-polarised): 2.6 min on 4 vCPUs (Intel Xeon).", "r²SCAN+rVV10+SOC single point with band energies, 2 runs (10 atoms, 24 k-points): 3.3 min (bands at 8 k-points) and 4.0 min (with a search for the band edges over many further k-points) on 16 vCPUs.", "Together these used 7.9 vCPU-hours."]}}